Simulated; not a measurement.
{"series": "Pairs of an interstitial O with a defect on a site of Si in silicon, at the charge 0", "what_changes": "the partner", "about": "These values are gathered from the members' own records, and the series may have further members that aren't given here. A pair of members is compared in the methods that have both. The methods disagree on it if two put it in opposite orders, each by more than any stated margin, and it's otherwise too close to tell if one is within that margin. Signs are counted likewise. A percentage is null where the mean size is within the margin. Agreement between methods doesn't show that they're right.", "quantities": [{"quantity": "the relaxation volume, in Å³", "methods_and_checks": ["Plane-wave PAW DFT, from supercells' stresses, with each method on its own lattice. Against measurements, and as a share of their mean size, HSE06 missed the volumes of 12 dopants in Si, Ge, GaAs and diamond by 20% on average, the pressure shifts of 16 levels in Si, Ge, GaAs and InP by 19%, and the traceless dipoles of 6 defects in Si and diamond by 26%, with every clear sign right. Most of those levels' shifts are largely the band's own. No other host was checked, and so no oxide or nitride."], "members": [{"member": "Au on a site of Si", "HSE06": 13.7, "DD-r²SCAN": 13.4, "r²SCAN": 13.5}, {"member": "C on a site of Si", "HSE06": -14.1, "DD-r²SCAN": -13.8, "r²SCAN": -13.8}, {"member": "N on a site of Si", "HSE06": -7.1, "DD-r²SCAN": -7.1, "r²SCAN": -7.1}, {"member": "Pt on a site of Si", "HSE06": 9.6, "DD-r²SCAN": 9.6, "r²SCAN": 9.8}, {"member": "S on a site of Si", "HSE06": 4.0, "DD-r²SCAN": 4.3, "r²SCAN": 4.4}, {"member": "Se on a site of Si", "HSE06": 15.0, "DD-r²SCAN": 15.0, "r²SCAN": 15.0}, {"member": "Zn on a site of Si", "HSE06": 6.7, "DD-r²SCAN": 6.3, "r²SCAN": 6.2}, {"member": "a vacancy of Si", "HSE06": -15.8, "DD-r²SCAN": -14.2, "r²SCAN": -13.3}], "agreement": {"margin": 0.7, "all methods": {"on_each_member's_sign": {"agree": 8, "disagree": 0}, "on_each_pair's_order": {"agree": 27, "disagree": 0, "too_close_to_tell": 1}}, "DD-r²SCAN against HSE06": {"on_each_member's_sign": {"agree": 8, "disagree": 0}, "on_each_pair's_order": {"agree": 27, "disagree": 0, "too_close_to_tell": 1}, "mean_difference": 0.188, "mean_absolute_difference_as_percent_of_the_mean_size": 3.4, "mean_absolute_difference_in_changes_between_members_as_percent_of_their_mean_size": 4.4}, "r²SCAN against HSE06": {"on_each_member's_sign": {"agree": 8, "disagree": 0}, "on_each_pair's_order": {"agree": 27, "disagree": 0, "too_close_to_tell": 1}, "mean_difference": 0.338, "mean_absolute_difference_as_percent_of_the_mean_size": 4.8, "mean_absolute_difference_in_changes_between_members_as_percent_of_their_mean_size": 6.2}}}]}